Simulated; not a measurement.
{"subject": "Diffusion of Al along the Σ3 (111)[1-10] symmetric tilt boundary of Cu (fcc)", "series": ["Solutes and the host's own atoms diffusing along the Σ3 (111)[1-10] symmetric tilt boundary of Cu (fcc), in which the moving element changes", "Diffusion of Al along grain boundaries of Cu (fcc), in which the boundary changes", "Diffusion of Al along the Σ3 (111)[1-10] symmetric tilt boundary of metals, in which the host changes"], "method": "Plane-wave PAW r²SCAN, at a cutoff of 450 eV, with no spin–orbit coupling, zero-point energy, tunnelling or entropy. The periodic cell has 144 sites and one defect, 8.8 Å from its images. Its size is fixed, as are the atoms at its second boundary, 12.4 Å away. The perfect crystal's cell has 108 sites, and meshes that are about as dense. A learned potential proposed the defect's forms and the hops between them, some of several atoms at once, within about 4.5 Å of the boundary. An optimiser of ours then relaxed on r²SCAN's forces the forms that might be lowest, and the forms and saddles of the lowest routes, aiming at 0.03 eV/Å, on 6 k-points and with a Gaussian smearing of 0.25 eV. Those runs had no spin. Hops in which atoms pass from site to site in a ring round the cell were left out. Each relaxed hop was traced from end to end, in steps that move no atom by more than about 1 Å, so a short one may have no points but its ends and its top. No frequencies were calculated. Each energy is a single point on 35 k-points, with a search for lower electronic states, extrapolated from a smearing of 0.15 eV. There the program solves a few k-points and interpolates to the rest, and the search's trials take a coarser mesh. The other methods are such single points on r²SCAN's deciding structures, on 35 k-points, scaled to their own volume of Cu: PBEsol (360 eV, lengths × 0.9964) and RPBE (360 eV, lengths × 1.0269). Lengths, charges and moments are r²SCAN's. A route is a chain of hops that carries Al on without end, at least partly along the named direction, and its migration barrier is its highest point over that defect's lowest form. A guest and its vacancy or extra atom travel together, within about half the cell's width, so routes on which they part are left out. Each activation energy counts from the lowest state in its own cell, so where the boundary binds the mover it can have a higher one than the crystal and still carry more. An activation energy adds the cost of forming that defect from the lowest state of Al in the same cell, with the host's atoms taken from or given to the perfect crystal.", "known_errors": "In random cases without a gap, a second search, twice as hard and on another potential, changed the easiest direction's value by 0.03 eV on average (2% of the mean value), and by over 0.1 eV in 4 of 32, and the other direction's by 0.02 eV on average (1% of the mean value), and by over 0.1 eV in 3 of 32. In tests, mostly of metals' grain boundaries, a new search in a cell of about twice the area changed the easiest direction's value by 0.15 eV on average (8% of the mean value), and by over 0.1 eV in 7 of 12, and the other direction's by 0.13 eV on average (6% of the mean value), and by over 0.1 eV in 3 of 11. One ordered boundary or interface at 0 K isn't a real one, which is more disordered and has many routes.", "lab_check": "This sort missed its lab check, of activation energies in metals. Differences between guests in one metal were off by 0.41 eV, or 148% of their measured size. Differences between metals' self-diffusion were off by 0.50 eV, or 54% of their measured size. Most guests' measurements are of the triple product, which includes segregation, and were compared with the route's top over the guest in the perfect crystal. The median of three of our higher-energy boundaries stood for a polycrystal. Each was taken in its easiest direction, though a real polycrystal needs the harder ones too.", "clean_boundary": {"method": "r²SCAN", "crystal": "fcc", "sigma": 3, "disorientation_deg": 60.0, "energy_J_m2": 0.024, "excess_volume_A": -0.0, "work_of_separation_J_m2": 3.15, "roomiest_hole_radius_A": 1.79, "roomiest_hole_radius_in_the_bulk_A": 1.79, "repeat_in_coincidence_cells": 1, "found_by": "A search of 3,379 trials on interatomic potentials, ranked by the learned PET-MAD, varied the grains' slide, the boundary's number of atoms and its repeat, at the crystal's composition. r²SCAN relaxed the lowest candidates, and this is the lowest of those that ended soundly, or the simplest that ties with it."}, "in_the_perfect_crystal": [{"defect": "Al on a site", "searched": {"PET-MAD": {"starts": 5, "forms": 1}, "r²SCAN": {"forms": 1}}, "forms": [{"form": "A", "Al": {"neighbours_A": {"Cu": [2.54, 2.54, 2.54, 2.54, 2.54, 2.54, 2.54, 2.55, 2.55, 2.55, 2.55, 2.55]}, "next_atom_beyond_those_A": 3.58, "Voronoi_volume_A3": 11.7, "from_the_nearest_Cu_site_A": 0.0, "Bader_charge_e": 1.75}, "over_the_lowest_form_eV": {"r²SCAN": 0.0}}], "lowest_form_over_the_lowest_state_of_Al_here_eV": {"r²SCAN": 0.0, "PBEsol": 0.0, "RPBE": 0.0}}, {"defect": "Al in place of Cu, with one Cu vacancy", "searched": {"PET-MAD": {"starts": 20, "forms": 8, "paths": 22}, "r²SCAN": {"forms": 8, "paths": 2, "further_tops_looked_at": 5}}, "forms": [{"form": "A", "Al": {"neighbours_A": {"Cu": [2.51, 2.51, 2.51, 2.51, 2.53, 2.53, 2.57, 2.57, 2.57, 2.57, 2.6]}, "next_atom_beyond_those_A": 3.49, "Voronoi_volume_A3": 12.6, "from_the_nearest_Cu_site_A": 0.07, "Bader_charge_e": 1.7}, "emptiest_Cu_site_before_it_was_emptied": {"neighbours_A": {"Cu": [2.53, 2.53, 2.53, 2.53, 2.53, 2.53, 2.53, 2.53, 2.53, 2.53, 2.53, 2.53]}, "next_atom_beyond_those_A": 3.58, "Voronoi_volume_A3": 11.4}, "nearest_atom_to_that_site_now_A": 2.46, "Al_to_that_A": 2.46, "over_the_lowest_form_eV": {"r²SCAN": 0.0}}, {"form": "B", "Al": {"neighbours_A": {"Cu": [2.54, 2.54, 2.54, 2.54, 2.54, 2.54, 2.54, 2.54, 2.55, 2.55, 2.55, 2.55]}, "next_atom_beyond_those_A": 3.58, "Voronoi_volume_A3": 11.6, "from_the_nearest_Cu_site_A": 0.02, "Bader_charge_e": 1.76}, "emptiest_Cu_site_before_it_was_emptied": {"neighbours_A": {"Cu": [2.53, 2.53, 2.53, 2.53, 2.53, 2.53, 2.53, 2.53, 2.53, 2.53, 2.53, 2.53]}, "next_atom_beyond_those_A": 3.58, "Voronoi_volume_A3": 11.4}, "nearest_atom_to_that_site_now_A": 2.49, "Al_to_that_A": 3.56, "over_the_lowest_form_eV": {"r²SCAN": 0.02}}], "lowest_form_over_the_lowest_state_of_Al_here_eV": {"r²SCAN": 1.13, "PBEsol": 1.2, "RPBE": 0.98}, "main_hops": [{"hop": 1, "between_forms": ["A", "A"], "atoms_that_move_A": [["Al", 2.38]], "Al_at_the_top": {"neighbours_A": {"Cu": [2.35, 2.35, 2.35, 2.35, 2.73, 2.73, 2.73, 2.73]}, "next_atom_beyond_those_A": 3.31, "Voronoi_volume_A3": 14.5, "Bader_charge_e": 1.72}, "top_over_its_two_ends_eV": {"r²SCAN": [0.68, 0.68]}, "top_over_the_lowest_form_eV": {"r²SCAN": 0.68}}, {"hop": 2, "between_forms": ["A", "B"], "atoms_that_move_A": [["Cu", 2.46]], "Cu_at_the_top": {"neighbours_A": {"Cu": [2.33, 2.34, 2.35, 2.35, 2.7, 2.72, 2.74], "Al": [2.7]}, "next_atom_beyond_those_A": 3.3, "Voronoi_volume_A3": 14.4, "Bader_charge_e": 0.02}, "top_over_its_two_ends_eV": {"r²SCAN": [0.76, 0.74]}, "top_over_the_lowest_form_eV": {"r²SCAN": 0.76}}], "lowest_route_in_any_direction": {"hops_in_a_repeat": 7, "repeat_A": 2.53, "highest_hop": 2, "migration_barrier_eV": {"r²SCAN": 0.76, "PBEsol": 0.78, "RPBE": 0.65}}}, {"defect": "Al as an interstitial, or on a site beside an interstitial Cu atom", "not_calculated": "The learned potential put this defect's forms, and any routes that it found, over 1 eV above another's."}], "at_the_boundary": [{"defect": "Al on a site", "searched": {"PET-MAD": {"starts": 15, "forms": 3}, "r²SCAN": {"forms": 3}}, "forms": [{"form": "A", "Al": {"height_A": 0.0, "neighbours_A": {"Cu": [2.54, 2.54, 2.54, 2.54, 2.54, 2.54, 2.54, 2.54, 2.55, 2.55, 2.55, 2.55]}, "next_atom_beyond_those_A": 3.58, "Voronoi_volume_A3": 11.6, "from_the_nearest_Cu_site_A": 0.02, "Bader_charge_e": 1.75}, "over_the_lowest_form_eV": {"r²SCAN": 0.0}}, {"form": "B", "Al": {"height_A": 2.06, "neighbours_A": {"Cu": [2.54, 2.54, 2.54, 2.54, 2.54, 2.54, 2.55, 2.55, 2.55, 2.55, 2.55, 2.55]}, "next_atom_beyond_those_A": 3.57, "Voronoi_volume_A3": 11.7, "from_the_nearest_Cu_site_A": 0.02, "Bader_charge_e": 1.75}, "over_the_lowest_form_eV": {"r²SCAN": 0.02}}, {"form": "C", "Al": {"height_A": 4.12, "neighbours_A": {"Cu": [2.54, 2.54, 2.54, 2.54, 2.54, 2.55, 2.55, 2.55, 2.55, 2.55, 2.55, 2.55]}, "next_atom_beyond_those_A": 3.57, "Voronoi_volume_A3": 11.6, "from_the_nearest_Cu_site_A": 0.01, "Bader_charge_e": 1.75}, "over_the_lowest_form_eV": {"r²SCAN": 0.05}}], "lowest_form_over_the_lowest_state_of_Al_here_eV": {"r²SCAN": 0.0, "PBEsol": 0.0, "RPBE": 0.0}}, {"defect": "Al in place of Cu, with one Cu vacancy", "searched": {"PET-MAD": {"starts": 59, "forms": 31, "paths": 121}, "r²SCAN": {"forms": 21, "paths": 3, "further_tops_looked_at": 17}}, "forms": [{"form": "A", "Al": {"height_A": 0.07, "neighbours_A": {"Cu": [2.51, 2.51, 2.51, 2.51, 2.53, 2.53, 2.56, 2.57, 2.57, 2.59, 2.6]}, "next_atom_beyond_those_A": 3.49, "Voronoi_volume_A3": 12.6, "from_the_nearest_Cu_site_A": 0.08, "Bader_charge_e": 1.69}, "emptiest_Cu_site_before_it_was_emptied": {"height_A": 2.07, "neighbours_A": {"Cu": [2.53, 2.53, 2.53, 2.53, 2.53, 2.53, 2.53, 2.53, 2.53, 2.53, 2.53, 2.53]}, "next_atom_beyond_those_A": 3.57, "Voronoi_volume_A3": 11.4}, "nearest_atom_to_that_site_now_A": 2.45, "Al_to_that_A": 2.45, "over_the_lowest_form_eV": {"r²SCAN": 0.0}}, {"form": "B", "Al": {"height_A": 0.0, "neighbours_A": {"Cu": [2.51, 2.51, 2.51, 2.51, 2.53, 2.53, 2.57, 2.57, 2.57, 2.58, 2.59]}, "next_atom_beyond_those_A": 3.5, "Voronoi_volume_A3": 12.6, "from_the_nearest_Cu_site_A": 0.05, "Bader_charge_e": 1.7}, "emptiest_Cu_site_before_it_was_emptied": {"height_A": 0.0, "neighbours_A": {"Cu": [2.53, 2.53, 2.53, 2.53, 2.53, 2.53, 2.53, 2.53, 2.53, 2.53, 2.53, 2.53]}, "next_atom_beyond_those_A": 3.58, "Voronoi_volume_A3": 11.4}, "nearest_atom_to_that_site_now_A": 2.48, "Al_to_that_A": 2.48, "over_the_lowest_form_eV": {"r²SCAN": 0.0}}, {"form": "C", "Al": {"height_A": 2.06, "neighbours_A": {"Cu": [2.51, 2.51, 2.51, 2.51, 2.53, 2.53, 2.57, 2.57, 2.58, 2.58, 2.59]}, "next_atom_beyond_those_A": 3.5, "Voronoi_volume_A3": 12.6, "from_the_nearest_Cu_site_A": 0.06, "Bader_charge_e": 1.7}, "emptiest_Cu_site_before_it_was_emptied": {"height_A": 2.07, "neighbours_A": {"Cu": [2.53, 2.53, 2.53, 2.53, 2.53, 2.53, 2.53, 2.53, 2.53, 2.53, 2.53, 2.53]}, "next_atom_beyond_those_A": 3.57, "Voronoi_volume_A3": 11.4}, "nearest_atom_to_that_site_now_A": 2.47, "Al_to_that_A": 2.47, "over_the_lowest_form_eV": {"r²SCAN": 0.03}}, {"form": "D", "Al": {"height_A": 2.08, "neighbours_A": {"Cu": [2.54, 2.54, 2.54, 2.54, 2.54, 2.54, 2.54, 2.54, 2.55, 2.55, 2.55, 2.55]}, "next_atom_beyond_those_A": 3.57, "Voronoi_volume_A3": 11.6, "from_the_nearest_Cu_site_A": 0.01, "Bader_charge_e": 1.76}, "emptiest_Cu_site_before_it_was_emptied": {"height_A": 4.13, "neighbours_A": {"Cu": [2.53, 2.53, 2.53, 2.53, 2.53, 2.53, 2.53, 2.53, 2.53, 2.53, 2.53, 2.53]}, "next_atom_beyond_those_A": 3.57, "Voronoi_volume_A3": 11.4}, "nearest_atom_to_that_site_now_A": 2.49, "Al_to_that_A": 3.58, "over_the_lowest_form_eV": {"r²SCAN": 0.04}}], "lowest_form_over_the_lowest_state_of_Al_here_eV": {"r²SCAN": 1.12, "PBEsol": 1.2, "RPBE": 0.98}, "main_hops": [{"hop": 1, "between_forms": ["C", "C"], "atoms_that_move_A": [["Al", 2.42]], "Al_at_the_top": {"height_A": 2.06, "neighbours_A": {"Cu": [2.34, 2.34, 2.35, 2.35, 2.71, 2.71, 2.71, 2.72]}, "next_atom_beyond_those_A": 3.33, "Voronoi_volume_A3": 14.5, "Bader_charge_e": 1.73}, "top_over_its_two_ends_eV": {"r²SCAN": [0.7, 0.7]}, "top_over_the_lowest_form_eV": {"r²SCAN": 0.73}}, {"hop": 2, "between_forms": ["one that isn't listed", "C"], "atoms_that_move_A": [["Cu", 2.46]], "Cu_at_the_top": {"height_A": 1.04, "neighbours_A": {"Cu": [2.34, 2.34, 2.35, 2.35]}, "next_atom_beyond_those_A": 2.71, "Voronoi_volume_A3": 14.4, "Bader_charge_e": 0.02}, "top_over_the_lowest_form_eV": {"r²SCAN": 0.77}}, {"hop": 3, "between_forms": ["D", "C"], "atoms_that_move_A": [["Cu", 2.45]], "Cu_at_the_top": {"height_A": 3.09, "neighbours_A": {"Cu": [2.34, 2.34, 2.35, 2.35, 2.71, 2.73, 2.74], "Al": [2.71]}, "next_atom_beyond_those_A": 3.27, "Voronoi_volume_A3": 14.4, "Bader_charge_e": 0.02}, "top_over_its_two_ends_eV": {"r²SCAN": [0.74, 0.75]}, "top_over_the_lowest_form_eV": {"r²SCAN": 0.78}}], "lowest_route_along_[1-10]": {"hops_in_a_repeat": 6, "repeat_A": {"[1-10]": 1.26, "[11-2]": 2.19}, "highest_hop": 3, "migration_barrier_eV": {"r²SCAN": 0.78, "PBEsol": 0.79, "RPBE": 0.66}}, "lowest_route_along_[11-2]": {"hops_in_a_repeat": 6, "repeat_A": {"[1-10]": 1.26, "[11-2]": 2.19}, "highest_hop": 3, "migration_barrier_eV": {"r²SCAN": 0.78, "PBEsol": 0.79, "RPBE": 0.66}}}, {"defect": "Al as an interstitial, or on a site beside an interstitial Cu atom", "not_calculated": "The learned potential put this defect's forms, and any routes that it found, over 1 eV above another's."}], "result": {"in the perfect crystal": {"carried_in_r²SCAN_by": "Al in place of Cu, with one Cu vacancy", "activation_energy_eV": {"r²SCAN": 1.88, "PBEsol": 1.98, "RPBE": 1.63}}, "along [1-10]": {"carried_in_r²SCAN_by": "Al in place of Cu, with one Cu vacancy", "activation_energy_eV": {"r²SCAN": 1.9, "PBEsol": 1.99, "RPBE": 1.64}}, "along [11-2]": {"carried_in_r²SCAN_by": "Al in place of Cu, with one Cu vacancy", "activation_energy_eV": {"r²SCAN": 1.9, "PBEsol": 1.99, "RPBE": 1.64}}, "segregation_energy_eV_negative_if_bound": {"r²SCAN": 0.0, "PBEsol": 0.0, "RPBE": 0.0}, "easiest_top_over_the_lowest_state_in_the_perfect_crystal_eV": {"r²SCAN": 1.89, "PBEsol": 1.99, "RPBE": 1.64}, "easiest_direction_less_the_perfect_crystal_eV": {"r²SCAN": 0.01, "PBEsol": 0.01, "RPBE": 0.01}, "agreement": "In r²SCAN, PBEsol and RPBE the difference is within 0.05 eV of zero.", "with_the_segregation_energy_counted": {"about": "That difference plus the segregation energy is the change in the activation energy of the flux of Al, while it's dilute and in equilibrium with the perfect crystal. A strongly bound one soon fills its sites, and then gains less.", "easiest_direction_less_the_perfect_crystal_eV": {"r²SCAN": 0.01, "PBEsol": 0.01, "RPBE": 0.01}, "agreement": "In r²SCAN, PBEsol and RPBE the difference is within 0.05 eV of zero."}, "log10_rates": {"about": "The common logarithm of (kT/h) exp(−E/kT), per second, with that activation energy as E. The prefactor is assumed, and entropies and correlation are left out, so it may be off by a few powers of ten.", "at_100_C": {"easiest direction": {"r²SCAN": -12.8, "PBEsol": -14.0, "RPBE": -9.3, "spread": 4.7}, "perfect crystal": {"r²SCAN": -12.5, "PBEsol": -13.9, "RPBE": -9.1, "spread": 4.8}}, "at_400_C": {"easiest direction": {"r²SCAN": -1.1, "PBEsol": -1.8, "RPBE": 0.9, "spread": 2.7}, "perfect crystal": {"r²SCAN": -0.9, "PBEsol": -1.7, "RPBE": 0.9, "spread": 2.6}}}}, "structures": {"of": "Al in place of Cu, with one Cu vacancy, at the boundary, relaxed in r²SCAN", "cell_A": [[7.5851, -4.3793, 0.0], [7.5851, 4.3793, 0.0], [0.0, 0.0, 24.7719]], "boundary_at_z_A": 12.39, "symbols": "Cu Cu Cu Cu Cu Cu Cu Cu Cu Cu Cu Cu Cu Cu Cu Cu Cu Cu Cu Cu Cu Cu Cu Cu Cu Cu Cu Cu Cu Cu Cu Cu Cu Cu Cu Cu Cu Cu Cu Cu Cu Cu Cu Cu Cu Cu Cu Cu Cu Cu Cu Cu Cu Cu Cu Cu Cu Cu Cu Cu Cu Cu Cu Cu Cu Cu Cu Cu Cu Cu Cu Cu Cu Cu Cu Cu Cu Cu Cu Cu Cu Cu Cu Cu Cu Cu Cu Cu Cu Cu Cu Cu Cu Cu Cu Cu Cu Cu Cu Cu Cu Cu Cu Cu Cu Cu Cu Cu Cu Cu Cu Cu Cu Cu Cu Cu Cu Cu Cu Cu Cu Cu Cu Cu Cu Cu Cu Cu Cu Cu Cu Cu Cu Cu Cu Cu Cu Cu Cu Cu Cu Cu Al", "lowest_form_A": [[1.26, 0.0, 0.0], [3.79, -0.0, 0.0], [5.06, 2.19, 0.0], [5.06, -2.19, 0.0], [6.32, -0.0, 0.0], [7.58, 2.19, 0.0], [7.58, -2.19, 0.0], [8.85, 0.0, 0.0], [10.11, 2.19, 0.0], [10.11, -2.19, 0.0], [11.38, -0.0, 0.0], [13.91, -0.0, 0.0], [1.26, 1.46, 2.07], [2.52, 0.73, 4.14], [1.25, 0.0, 6.2], [1.26, 1.45, 8.27], [2.54, 0.74, 14.44], [1.27, 1.46, 16.51], [1.26, 0.0, 18.58], [2.53, 0.73, 20.64], [1.26, 1.46, 22.7], [3.79, 1.46, 2.07], [5.05, 0.73, 4.14], [3.78, 0.0, 6.21], [3.77, 1.45, 8.28], [5.03, 0.74, 10.32], [3.8, 0.02, 12.37], [5.06, 0.74, 14.45], [3.8, 1.47, 16.51], [3.79, 0.01, 18.58], [5.06, 0.74, 20.64], [3.79, 1.46, 22.7], [5.05, 3.65, 2.07], [6.31, 2.92, 4.13], [5.04, 2.19, 6.2], [5.04, 3.65, 8.26], [6.3, 2.92, 10.31], [5.05, 2.2, 12.38], [6.32, 2.93, 14.45], [5.06, 3.66, 16.51], [5.06, 2.2, 18.58], [6.32, 2.92, 20.64], [5.06, 3.65, 22.7], [5.05, -0.73, 2.07], [6.32, -1.46, 4.13], [5.05, -2.19, 6.19], [5.04, -0.72, 8.26], [6.3, -1.45, 10.31], [5.05, -2.17, 12.38], [6.32, -1.45, 14.45], [5.06, -0.72, 16.51], [5.06, -2.18, 18.58], [6.32, -1.46, 20.64], [5.06, -0.73, 22.7], [6.32, 1.46, 2.07], [7.58, 0.73, 4.13], [6.32, -0.0, 6.2], [6.3, 1.46, 8.26], [7.57, 0.72, 10.31], [6.31, 0.01, 12.38], [7.59, 0.74, 14.44], [6.32, 1.47, 16.51], [6.32, 0.0, 18.58], [7.58, 0.73, 20.64], [6.32, 1.46, 22.7], [7.58, 3.65, 2.07], [8.84, 2.92, 4.13], [7.57, 2.19, 6.19], [7.57, 3.65, 8.25], [8.84, 2.93, 10.3], [7.58, 2.2, 12.37], [8.85, 2.93, 14.45], [7.59, 3.66, 16.52], [7.59, 2.19, 18.58], [8.85, 2.92, 20.64], [7.58, 3.65, 22.7], [7.58, -0.73, 2.07], [8.85, -1.46, 4.13], [7.58, -2.19, 6.19], [7.58, -0.74, 8.26], [8.85, -1.49, 10.31], [7.58, -2.17, 12.37], [8.85, -1.45, 14.45], [7.58, -0.72, 16.51], [7.59, -2.18, 18.58], [8.85, -1.46, 20.64], [7.58, -0.73, 22.7], [8.85, 1.46, 2.07], [10.11, 0.73, 4.13], [8.84, 0.0, 6.19], [8.84, 1.46, 8.25], [10.1, 0.73, 10.31], [8.84, 0.01, 12.38], [10.11, 0.74, 14.45], [8.85, 1.46, 16.51], [8.85, 0.0, 18.58], [10.11, 0.73, 20.64], [8.85, 1.46, 22.7], [10.11, 3.65, 2.07], [11.37, 2.92, 4.13], [10.1, 2.19, 6.19], [10.1, 3.67, 8.27], [11.34, 2.96, 10.31], [10.11, 2.2, 12.37], [11.38, 2.93, 14.45], [10.11, 3.66, 16.51], [10.11, 2.19, 18.58], [11.38, 2.92, 20.64], [10.11, 3.65, 22.7], [10.11, -0.73, 2.07], [11.37, -1.46, 4.14], [10.1, -2.19, 6.21], [10.1, -0.74, 8.26], [11.36, -1.47, 10.31], [10.12, -2.17, 12.37], [11.38, -1.45, 14.45], [10.11, -0.72, 16.51], [10.11, -2.18, 18.58], [11.38, -1.46, 20.64], [10.11, -0.73, 22.7], [11.37, 1.46, 2.07], [12.64, 0.73, 4.13], [11.37, 0.01, 6.2], [11.36, 1.47, 8.26], [12.62, 0.74, 10.31], [11.37, 0.01, 12.38], [12.64, 0.74, 14.45], [11.38, 1.47, 16.51], [11.38, 0.0, 18.58], [12.64, 0.73, 20.64], [11.38, 1.46, 22.7], [13.9, 1.46, 2.07], [15.16, 0.73, 4.13], [13.89, -0.0, 6.19], [13.89, 1.46, 8.25], [15.16, 0.74, 10.29], [13.89, 0.02, 12.38], [15.17, 0.74, 14.45], [13.9, 1.47, 16.51], [13.91, 0.01, 18.58], [15.17, 0.73, 20.64], [13.9, 1.46, 22.7], [1.29, 0.03, 12.32]], "top_of_the_easiest_route_A": [[1.26, 0.0, 0.0], [3.79, 0.0, 0.0], [5.06, 2.19, 0.0], [5.06, -2.19, 0.0], [6.32, 0.0, 0.0], [7.58, 2.19, 0.0], [7.58, -2.19, 0.0], [8.85, 0.0, 0.0], [10.11, 2.19, 0.0], [10.11, -2.19, 0.0], [11.38, 0.0, 0.0], [13.91, 0.0, 0.0], [1.26, 1.47, 2.06], [2.53, 0.76, 4.12], [1.29, 0.04, 6.19], [1.24, 1.5, 8.24], [1.26, -0.06, 12.39], [2.52, 0.68, 14.46], [1.25, 1.42, 16.52], [1.25, -0.03, 18.58], [2.52, 0.71, 20.64], [1.26, 1.45, 22.7], [3.79, 1.48, 2.06], [5.05, 0.76, 4.13], [3.8, 0.04, 6.21], [3.74, 1.59, 8.16], [5.05, 0.0, 9.3], [3.8, -0.07, 12.4], [5.05, 0.68, 14.44], [3.78, 1.42, 16.51], [3.78, -0.03, 18.58], [5.05, 0.71, 20.64], [3.79, 1.45, 22.7], [5.06, 3.67, 2.06], [6.32, 2.96, 4.12], [5.05, 2.25, 6.15], [5.05, 3.7, 8.24], [6.29, 2.86, 10.29], [5.04, 2.12, 12.34], [6.3, 2.86, 14.44], [5.05, 3.6, 16.52], [5.05, 2.16, 18.58], [6.32, 2.9, 20.64], [5.05, 3.64, 22.7], [5.05, -0.72, 2.08], [6.31, -1.43, 4.15], [5.04, -2.13, 6.24], [6.35, -1.6, 10.4], [5.04, -2.26, 12.43], [6.31, -1.5, 14.46], [5.05, -0.77, 16.52], [5.05, -2.22, 18.58], [6.32, -1.48, 20.64], [5.05, -0.74, 22.7], [6.32, 1.48, 2.07], [7.57, 0.76, 4.13], [6.29, 0.04, 6.22], [6.35, 1.58, 8.16], [7.47, 0.68, 10.29], [6.29, -0.06, 12.36], [7.57, 0.68, 14.45], [6.31, 1.42, 16.51], [6.32, -0.03, 18.58], [7.58, 0.71, 20.64], [6.32, 1.45, 22.7], [7.59, 3.67, 2.06], [8.85, 2.95, 4.12], [7.6, 2.25, 6.15], [7.62, 3.7, 8.24], [8.82, 2.86, 10.32], [7.55, 2.13, 12.37], [8.83, 2.87, 14.46], [7.57, 3.61, 16.52], [7.58, 2.16, 18.58], [8.84, 2.9, 20.65], [7.58, 3.64, 22.71], [7.58, -0.72, 2.07], [8.83, -1.43, 4.11], [7.56, -2.15, 6.2], [7.48, -0.7, 8.28], [8.83, -1.5, 10.31], [7.59, -2.26, 12.43], [8.85, -1.51, 14.46], [7.58, -0.77, 16.52], [7.58, -2.22, 18.58], [8.84, -1.48, 20.64], [7.58, -0.74, 22.71], [8.84, 1.47, 2.07], [10.1, 0.76, 4.13], [8.81, 0.04, 6.19], [8.84, 1.49, 8.25], [10.05, 0.67, 10.32], [8.81, -0.05, 12.38], [10.1, 0.67, 14.46], [8.84, 1.42, 16.52], [8.84, -0.03, 18.58], [10.11, 0.71, 20.64], [8.85, 1.45, 22.7], [10.12, 3.66, 2.07], [11.37, 2.95, 4.15], [10.11, 2.22, 6.2], [10.2, 3.67, 8.27], [11.33, 2.77, 10.41], [10.07, 2.12, 12.43], [11.36, 2.87, 14.47], [10.1, 3.61, 16.52], [10.1, 2.16, 18.58], [11.37, 2.9, 20.64], [10.11, 3.64, 22.7], [10.11, -0.71, 2.06], [11.37, -1.42, 4.11], [10.08, -2.13, 6.14], [10.06, -0.68, 8.24], [11.38, -1.49, 10.29], [10.11, -2.24, 12.38], [11.37, -1.51, 14.45], [10.11, -0.78, 16.52], [10.11, -2.22, 18.58], [11.37, -1.48, 20.64], [10.11, -0.74, 22.71], [11.37, 1.48, 2.08], [12.64, 0.76, 4.14], [11.36, 0.05, 6.2], [11.38, 1.49, 8.28], [12.63, 0.67, 10.33], [11.36, -0.06, 12.38], [12.63, 0.67, 14.46], [11.37, 1.42, 16.52], [11.37, -0.03, 18.58], [12.64, 0.71, 20.64], [11.37, 1.45, 22.7], [13.9, 1.48, 2.08], [15.17, 0.76, 4.13], [13.91, 0.06, 6.2], [13.88, 1.51, 8.28], [15.19, 0.66, 10.32], [13.89, -0.07, 12.38], [15.16, 0.67, 14.46], [13.9, 1.42, 16.52], [13.9, -0.03, 18.58], [15.16, 0.71, 20.64], [13.9, 1.45, 22.71], [2.62, 0.69, 10.3]]}, "run_times": ["search for forms and paths on the learned potential PET-MAD, 15 runs (107 to 144 atoms): 2 to 5,005 s each on 8 vCPUs (AMD EPYC, Intel Xeon).", "search for forms and paths on the learned potential PET-MAD, 2 runs (143 to 145 atoms): 378 to 5,255 s each on 16 vCPUs (AMD EPYC, Intel Xeon).", "r²SCAN relaxations of forms, paths and saddles in the DFT code, 44 runs (107 to 144 atoms): 97 to 1,603 s each on 8 vCPUs (AMD EPYC, Intel Xeon).", "r²SCAN single point, with a search for lower electronic states, in the DFT code, 11 runs (107 to 144 atoms): 43 to 59 s each on one H100.", "PBEsol stresses of the perfect crystal, for its lattice, in the DFT code (1 atoms): 4 s on 16 vCPUs (AMD EPYC).", "PBEsol single point, with a search for lower electronic states, in the DFT code, 6 runs (143 to 144 atoms): 22 to 34 s each on one H100.", "RPBE stresses of the perfect crystal, for its lattice, in the DFT code (1 atoms): 5 s on 16 vCPUs (AMD EPYC).", "RPBE single point, with a search for lower electronic states, in the DFT code, 6 runs (143 to 144 atoms): 23 to 32 s each on one H100.", "r²SCAN single point, with a search for lower electronic states, in the DFT code, 2 runs (108 to 144 atoms): 371 to 880 s each on 16 vCPUs (AMD EPYC).", "PBEsol single point, with a search for lower electronic states, in the DFT code (144 atoms): 567 s on 16 vCPUs (AMD EPYC).", "RPBE single point, with a search for lower electronic states, in the DFT code (144 atoms): 441 s on 16 vCPUs (AMD EPYC).", "r²SCAN single point, with a search for lower electronic states, in the DFT code, 4 runs (107 to 108 atoms): 30 to 36 s each on one H200.", "PBEsol single point, with a search for lower electronic states, in the DFT code, 5 runs (107 to 108 atoms): 311 to 351 s each on 8 vCPUs (AMD EPYC).", "RPBE single point, with a search for lower electronic states, in the DFT code, 5 runs (107 to 108 atoms): 339 to 349 s each on 8 vCPUs (AMD EPYC)."]}